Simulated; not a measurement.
{"series": "Selective deposition: HfCl₄ [hafnium tetrachloride] on a layer of each inhibitor on bare Mo(110)", "what_changes": "the inhibitor", "about": "These values are gathered from the members' own records, and the series may have further members that aren't given here. A pair of members is compared in the methods that have both. The methods disagree on it if two put it in opposite orders, each by more than any stated margin, and it's otherwise too close to tell if one is within that margin. Signs are counted likewise. A percentage is null where the mean size is within the margin. Agreement between methods doesn't show that they're right.", "quantities": [{"quantity": "the whole precursor's adsorption energy on the full layer, in eV", "methods_and_checks": ["Plane-wave PAW DFT on slabs in the DFT code. Learned potentials proposed the structures, r²SCAN+rVV10 converged them, and any other method is a single point on those. Energies have no zero-point terms. Each member has the fastest of its searched reactions, by transition-state theory at 250 °C and 10 Pa, so the sort can change along the series. A product can fall back until its by-product leaves, or until a further step uses it up, which is assumed to take a second. An H atom that splits off an arriving molecule on a metal is assumed not to return. The layer is one packing in a small periodic cell, on an ideal slab, and a missing molecule repeats in every cell. A real layer has a range of gaps, and boundaries and dirt, and can spread aside to make room. A co-reactant can also change it, as by hydrolysing a silane's remaining ligands. So these numbers don't say whether a real film grows. No barrier in a layer has been checked against a measurement. Forty cases on layers were searched again, from another seed and with twice the effort. In r²SCAN+rVV10, 76 bound states moved by 0.06 eV on average (5% of the binding), and three were lower by 0.2 to 0.9 eV. 126 reactions' tops moved by 0.15 eV (13% of their mean distance from the gas's level): 12 were lower by 0.2 to 1.3 eV, and 14 higher by 0.2 to 1.0. So the fastest rate at 250 °C moved over a hundredfold on 17 of 75 faces. Both searches share their potentials and their rules for sites, and can miss the same path. These are calculated steps on ideal slabs, and no forecast of whether or where a film grows, even where the methods agree. A rule that we built on such steps called 22 of 50 published cases of selective deposition rightly (44%), where always saying “no selectivity” gets 25."], "members": [{"member": "AcOH [acetic acid]", "r²SCAN+rVV10": -1.83, "rev-vdW-DF2": -1.43, "optB88-vdW": -1.68}, {"member": "EtOH [ethanol]", "r²SCAN+rVV10": -0.41, "rev-vdW-DF2": -0.39, "optB88-vdW": -0.59}, {"member": "Hacac [acetylacetone (enol)]", "r²SCAN+rVV10": -0.51, "rev-vdW-DF2": -0.41, "optB88-vdW": -0.6}, {"member": "Si(nPr)(OMe)₃ [trimethoxy(propyl)silane]", "note": "It binds more strongly beyond a barrier to its entry.", "r²SCAN+rVV10": -0.49, "rev-vdW-DF2": -0.43, "optB88-vdW": -0.62}, {"member": "SiMe₂(NMe₂)₂ [bis(dimethylamino)dimethylsilane]", "note": "It binds more strongly beyond a barrier to its entry.", "r²SCAN+rVV10": -0.52, "rev-vdW-DF2": -0.45, "optB88-vdW": -0.64}, {"member": "SiMe₃(NMe₂) [(dimethylamino)trimethylsilane]", "note": "It binds more strongly beyond a barrier to its entry.", "r²SCAN+rVV10": -0.46, "rev-vdW-DF2": -0.37, "optB88-vdW": -0.56}, {"member": "aniline", "r²SCAN+rVV10": -0.71, "rev-vdW-DF2": -0.53, "optB88-vdW": -0.69}, {"member": "hexyne [3-hexyne]", "r²SCAN+rVV10": -0.52, "rev-vdW-DF2": -0.43, "optB88-vdW": -0.61}, {"member": "pyridine", "r²SCAN+rVV10": -0.48, "rev-vdW-DF2": -0.3, "optB88-vdW": -0.48}]}, {"quantity": "the energy of the fastest reaction's top on the full layer, from the reactants, in eV"}, {"quantity": "the whole precursor's adsorption energy on the layer with one molecule missing, in eV", "methods_and_checks": ["Plane-wave PAW DFT on slabs in the DFT code. Learned potentials proposed the structures, r²SCAN+rVV10 converged them, and any other method is a single point on those. Energies have no zero-point terms. Each member has the fastest of its searched reactions, by transition-state theory at 250 °C and 10 Pa, so the sort can change along the series. A product can fall back until its by-product leaves, or until a further step uses it up, which is assumed to take a second. An H atom that splits off an arriving molecule on a metal is assumed not to return. The layer is one packing in a small periodic cell, on an ideal slab, and a missing molecule repeats in every cell. A real layer has a range of gaps, and boundaries and dirt, and can spread aside to make room. A co-reactant can also change it, as by hydrolysing a silane's remaining ligands. So these numbers don't say whether a real film grows. No barrier in a layer has been checked against a measurement. Forty cases on layers were searched again, from another seed and with twice the effort. In r²SCAN+rVV10, 76 bound states moved by 0.06 eV on average (5% of the binding), and three were lower by 0.2 to 0.9 eV. 126 reactions' tops moved by 0.15 eV (13% of their mean distance from the gas's level): 12 were lower by 0.2 to 1.3 eV, and 14 higher by 0.2 to 1.0. So the fastest rate at 250 °C moved over a hundredfold on 17 of 75 faces. Both searches share their potentials and their rules for sites, and can miss the same path. These are calculated steps on ideal slabs, and no forecast of whether or where a film grows, even where the methods agree. A rule that we built on such steps called 22 of 50 published cases of selective deposition rightly (44%), where always saying “no selectivity” gets 25."], "members": [{"member": "AcOH [acetic acid]", "r²SCAN+rVV10": -2.63, "rev-vdW-DF2": -2.2, "optB88-vdW": -2.31}, {"member": "EtOH [ethanol]", "note": "It binds more strongly beyond a barrier to its entry.", "r²SCAN+rVV10": -0.36, "rev-vdW-DF2": -0.32, "optB88-vdW": -0.48}, {"member": "Hacac [acetylacetone (enol)]", "r²SCAN+rVV10": -1.54, "rev-vdW-DF2": -1.25, "optB88-vdW": -1.42}, {"member": "Si(nPr)(OMe)₃ [trimethoxy(propyl)silane]", "note": "It binds more strongly beyond a barrier to its entry.", "r²SCAN+rVV10": -2.78, "rev-vdW-DF2": -2.39, "optB88-vdW": -2.43}, {"member": "SiMe₂(NMe₂)₂ [bis(dimethylamino)dimethylsilane]", "r²SCAN+rVV10": -2.98, "rev-vdW-DF2": -2.64, "optB88-vdW": -2.74}, {"member": "SiMe₃(NMe₂) [(dimethylamino)trimethylsilane]", "r²SCAN+rVV10": -3.43, "rev-vdW-DF2": -3.08, "optB88-vdW": -3.12}, {"member": "aniline", "r²SCAN+rVV10": -2.9, "rev-vdW-DF2": -2.52, "optB88-vdW": -2.57}, {"member": "hexyne [3-hexyne]", "note": "It binds more strongly beyond a barrier to its entry.", "r²SCAN+rVV10": -0.54, "rev-vdW-DF2": -0.45, "optB88-vdW": -0.65}, {"member": "pyridine", "r²SCAN+rVV10": -1.49, "rev-vdW-DF2": -1.19, "optB88-vdW": -1.33}]}, {"quantity": "the energy of the fastest reaction's top on the layer with one molecule missing, from the reactants, in eV"}]}